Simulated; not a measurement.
{"property": "nucleation of a metal on a surface: a small cluster, flat against heaped", "metal": "Ta", "atoms": 2, "substrate": "monolayer WSe₂", "series": ["Ta clusters on monolayer WSe₂, by the number of atoms", "Clusters of 2 atoms on monolayer WSe₂, by the metal", "Clusters of 2 Ta atoms, by the substrate"], "slab": "It's one free-standing layer. Its cell has 48 atoms.", "method": "Plane-wave PAW DFT, with a dipole correction, a 2×2 k-mesh and 0.03 eV of Gaussian smearing, from which the energies are extrapolated to none. r²SCAN+rVV10 (cutoff 450 eV) chose the structures. PBEsol (420 eV) and rev-vdW-DF2 (420 eV) relaxed those again wherever they give a value, with no wider search. Each of these has its own lattice constant. HSE06+D3(BJ) (420 eV) gives single points on r²SCAN+rVV10's structures. In the DFT code each final energy had a search for lower electronic states with collinear spins, which doesn't try every magnetic order. There is no spin–orbit, zero-point or thermal term, and no vibrations were calculated. The free atom is in each method's lowest state, which needn't be the real atom's.", "search": "The learned potentials PET-MAD-S v1.6.0 and PET-OMat-S v1.0.0 (with D3) and a third one relaxed 350 random, grown and altered starts, and any that split or came within 4.3 Å of its periodic image was dropped. r²SCAN+rVV10 at 450 eV on a 1×1 k-mesh shifted off Γ began to relax 14 of their low structures, and went on with 7, of which 3 had the full settings. A potential also chose some of the relaxations' steps, but every structure here ends on DFT's own forces (at most 0.06 eV/Å, or 0.08 in the other relaxed methods).", "definitions": "A cluster is heaped if an atom sits on top of others, or stands over 1.2 Å above one and clearly further from the slab, so an upright one counts. Any other is called flat, and can be tilted, puckered or even three-dimensional. Either may be a saddle. One under which a bond of the slab has parted counts apart, as reacted. Reactions, alloying and defects weren't searched for. But for their difference, the energies are of the lower of flat and heaped, and a positive binding is a gain.", "known_errors": "This method missed our own marks against measurements. In r²SCAN+rVV10, dimers' binding on metals had a median error of 47% (0.09 eV; always guessing the measured median gives 34%), too strong in 6 of 14, with the right sign in 10 of 11 changes over 0.1 eV. Lone atoms' binding, nearly all on metals, had a median error of 26% (0.53 eV; always guessing the measured median gives 15%), too strong in 21 of 26, with the right sign in 48 of 62 changes over 0.1 eV. Whether the flat cluster of six is the lower gave the observed wetting in 50 of 59 pairs, and wrongly said 'wets' in 9 and 'does not wet' in 0, while guessing that metals alone are wetted gets 50. No nitride, silica or passivated face was among these. A search of twice the effort from another seed, on 25 random pairs of this sort, ended over 0.1 eV lower for 8 of 129 structures and as much higher for 1 (by at most 1.2 eV, or 11% of that one's binding against free atoms). It found 6 forms that the first hadn't, and missed 3. With a denser mesh (and a metal one layer thicker) or a wider sheet, the binding per atom of 12 clusters of four against free atoms moved by at most 0.09 eV (2%). Heaped less flat moved by at most 0.11 eV (10% of its mean size), but for one case whose new search missed the lowest heap, by 2.0 eV.", "doubts": ["Some of these results are doubtful; see the notes after them."], "note": "Its flat form's atoms differ in height by 0.8 Å, so that form isn't a level layer.", "energies_eV": {"heaped less flat, for the whole cluster (positive if flat is lower)": {"r²SCAN+rVV10": 1.01, "PBEsol": 1.03, "rev-vdW-DF2": 0.84, "HSE06+D3(BJ)": 1.23}, "binding per atom, against lone adatoms": {"r²SCAN+rVV10": 1.25, "HSE06+D3(BJ)": 1.3}, "binding of the last atom, against a lone adatom": {"r²SCAN+rVV10": 2.51, "HSE06+D3(BJ)": 2.6}, "energy per atom over the bulk metal": {"r²SCAN+rVV10": 5.07, "PBEsol": 5.02, "rev-vdW-DF2": 4.84}, "binding per atom, against free atoms": {"r²SCAN+rVV10": 3.24, "PBEsol": 3.91, "rev-vdW-DF2": 3.42, "HSE06+D3(BJ)": 3.28}}, "agreement_on_the_sign": {"heaped less flat, for the whole cluster (positive if flat is lower)": "all 4 methods agree", "binding per atom, against lone adatoms": "all 4 methods agree"}, "changes_of_form": ["Of the heaped structures that r²SCAN+rVV10 followed, 3 became flat. So the one that is given may be barely stable, or a saddle."], "reacted_over_the_lowest_intact_in_r²SCAN+rVV10_eV": -4.85, "structures_in_r²SCAN+rVV10": {"surface_cell_ang": [[13.2, 0.0], [6.6, 11.43]], "flat": {"shape": "a line", "raised_atoms": 0, "distances_between_neighbours_ang": [2.32], "each_atom's_nearest_in_the_slab_ang": ["Se 2.48", "Se 2.55, Se 2.55, Se 2.71"], "heights_over_the_clean_slab's_highest_atom_but_H_ang": [2.51, 1.69], "largest_move_of_a_slab_atom_but_H_ang": 0.13, "bader_charge_e": 0.85, "atoms'_Hirshfeld_moments_muB": [1.3, -1.0], "moment_of_the_cell_muB": 0.0, "highest_filled_and_lowest_empty_level_on_the_mesh_from_the_vacuum_eV": [-4.05, -3.42], "binding_within_the_cluster_lifted_off_and_frozen_eV": 3.91, "binding_of_that_frozen_cluster_to_the_slab_eV": 2.56, "distance_to_its_periodic_image_ang": 11.4, "atoms_from_its_middle_ang": ["Ta 0.94 0.54 0.41", "Ta -0.94 -0.54 -0.41"], "nearest_slab_atoms_ang": ["Se 0.92 0.53 -2.07", "Se -0.78 -2.48 -2.06", "Se -2.54 0.57 -2.06", "W -0.85 -0.49 -3.68"]}, "heaped": {"shape": "a line", "raised_atoms": 1, "distances_between_neighbours_ang": [2.2], "each_atom's_nearest_in_the_slab_ang": ["Se 4.29", "Se 2.67, Se 2.76, Se 2.79"], "heights_over_the_clean_slab's_highest_atom_but_H_ang": [4.1, 1.98], "largest_move_of_a_slab_atom_but_H_ang": 0.03, "bader_charge_e": 0.42, "atoms'_Hirshfeld_moments_muB": [1.0, -0.7], "moment_of_the_cell_muB": 0.0, "highest_filled_and_lowest_empty_level_on_the_mesh_from_the_vacuum_eV": [-4.06, -3.49], "binding_within_the_cluster_lifted_off_and_frozen_eV": 4.01, "binding_of_that_frozen_cluster_to_the_slab_eV": 1.46, "distance_to_its_periodic_image_ang": 12.8, "atoms_from_its_middle_ang": ["Ta -0.28 -0.07 1.06", "Ta 0.28 0.07 -1.06"], "nearest_slab_atoms_ang": ["Se -1.26 -0.84 -3.04", "Se 0.37 2.00 -3.04", "Se 2.03 -0.86 -3.03"]}, "reacted": {"shape": "a line", "distances_between_neighbours_ang": [2.54], "each_atom's_nearest_in_the_slab_ang": ["Se 2.40, Se 2.59, Se 2.59", "W 2.67, W 2.67, Se 2.69, Se 2.77, Se 2.77, W 2.95"], "heights_over_the_clean_slab's_highest_atom_but_H_ang": [1.5, 0.19], "slab_bonds_parted": {"Se–W": 3}, "largest_move_of_a_slab_atom_but_H_ang": 2.89, "bader_charge_e": 2.0, "atoms'_Hirshfeld_moments_muB": [1.2, 0.2], "moment_of_the_cell_muB": 2.0, "highest_filled_and_lowest_empty_level_on_the_mesh_from_the_vacuum_eV": [-4.92, -4.23], "distance_to_its_periodic_image_ang": 11.4, "atoms_from_its_middle_ang": ["Ta 0.94 -0.54 0.66", "Ta -0.94 0.54 -0.66"], "nearest_slab_atoms_ang": ["Se -0.76 0.44 2.03", "Se 1.19 -2.62 -0.87", "Se 2.87 0.28 -0.87", "W -2.13 -0.71 -2.69", "W -0.45 2.20 -2.69", "Se -3.69 0.27 -0.89", "Se -2.08 3.06 -0.89", "W 1.08 -0.62 -2.47", "Se -2.07 -2.55 -0.92", "Se 1.17 3.07 -0.92"]}}, "states_in_HSE06+D3(BJ)": {"flat": {"moment_of_the_cell_muB": 0.0, "highest_filled_and_lowest_empty_level_on_the_mesh_from_the_vacuum_eV": [-4.07, -3.14]}, "heaped": {"moment_of_the_cell_muB": 2.0, "highest_filled_and_lowest_empty_level_on_the_mesh_from_the_vacuum_eV": [-3.98, -3.37]}, "clean slab": {"band_edges_from_the_vacuum_on_a_3x3_mesh_through_Gamma_eV": [-5.48, -3.44]}, "D3's_part_of_heaped_less_flat_which_can_jump_with_coordination_eV": 0.34}, "lone_adatom": {"binding_against_the_free_atom_eV": {"r²SCAN+rVV10": 1.98, "HSE06+D3(BJ)": 1.98}, "in_r²SCAN+rVV10": {"each_atom's_nearest_in_the_slab_ang": ["Se 2.52, Se 2.53, Se 2.53"], "heights_over_the_clean_slab's_highest_atom_but_H_ang": [1.6], "largest_move_of_a_slab_atom_but_H_ang": 0.12, "bader_charge_e": 0.72, "atoms'_Hirshfeld_moments_muB": [3.0], "moment_of_the_cell_muB": 5.0, "highest_filled_and_lowest_empty_level_on_the_mesh_from_the_vacuum_eV": [-4.27, -3.64]}}, "free_atom's_unpaired_electrons": {"r²SCAN+rVV10": 3.0, "PBEsol": 3.0, "rev-vdW-DF2": 3.0, "HSE06+D3(BJ)": 3.0}, "bulk_metal_cohesive_energy_eV": {"r²SCAN+rVV10": 8.31, "PBEsol": 8.93, "rev-vdW-DF2": 8.26}, "clean_slab_in_r²SCAN+rVV10": {"band_edges_from_the_vacuum_on_a_3x3_mesh_through_Gamma_eV": [-5.35, -3.64]}, "notes_on_the_results": {"doubts": ["With 1 and 2 Ta a reacted structure lies lower in r²SCAN+rVV10, so the intact ones that the energies use are only metastable."]}, "run_times": ["relaxations with a learned potential, and not DFT, 6 runs (49 to 50 atoms): 1 to 15 s each on one shared H100.", "search for a cluster's structures on the learned potential PET-MAD-S v1.6.0, 2 runs (49 to 50 atoms): 95 to 160 s each on 8 vCPUs (AMD EPYC).", "search for a cluster's structures on the learned potential PET-OMat-S v1.0.0, 2 runs (49 to 50 atoms): 66 to 223 s each on 8 vCPUs (AMD EPYC).", "r²SCAN+rVV10 points of a first look at a cluster, in the DFT code, 6 runs (49 to 50 atoms): 161 to 512 s each on 8 vCPUs (AMD EPYC, Intel Xeon).", "r²SCAN+rVV10 points of a first look at a cluster (first steps chosen on PET-MAD-S v1.6.0, corrected to them), in the DFT code, 8 runs (49 to 50 atoms): 130 to 446 s each on 8 vCPUs (AMD EPYC, Intel Xeon).", "r²SCAN+rVV10 points of a first look at a cluster (first steps chosen on PET-OMat-S v1.0.0, corrected to them), in the DFT code, 9 runs (49 to 50 atoms): 183 to 844 s each on 8 vCPUs (AMD EPYC, Intel Xeon).", "r²SCAN+rVV10 points that relax a cluster (first steps chosen on PET-OMat-S v1.0.0, corrected to them), in the DFT code, 6 runs (49 to 50 atoms): 60 to 1,157 s each on 8 vCPUs (AMD EPYC, Intel Xeon).", "r²SCAN+rVV10 points that relax a cluster (first steps chosen on PET-MAD-S v1.6.0, corrected to them), in the DFT code, 3 runs (49 to 50 atoms): 67 to 866 s each on 8 vCPUs (AMD EPYC, Intel Xeon).", "r²SCAN+rVV10 points that relax a cluster, in the DFT code (50 atoms): 130 s on 8 vCPUs (Intel Xeon).", "r²SCAN+rVV10 points that relax a cluster, with the search for lower states (first steps chosen on PET-OMat-S v1.0.0, corrected to them), in the DFT code, 3 runs (49 to 50 atoms): 476 to 1,900 s each on 16 vCPUs (AMD EPYC, Intel Xeon).", "r²SCAN+rVV10 points that relax a cluster, with the search for lower states (first steps chosen on PET-MAD-S v1.6.0, corrected to them), in the DFT code, 2 runs (49 to 50 atoms): 480 to 1,626 s each on 16 vCPUs (AMD EPYC, Intel Xeon).", "PBEsol points that relax a cluster, with the search for lower states (first steps chosen on PET-OMat-S v1.0.0, corrected to them), in the DFT code, 2 runs (49 to 50 atoms): 115 to 378 s each on 16 vCPUs (AMD EPYC, AMD EPYC 9755).", "rev-vdW-DF2 points that relax a cluster, with the search for lower states (first steps chosen on PET-OMat-S v1.0.0, corrected to them), in the DFT code, 2 runs (49 to 50 atoms): 178 to 263 s each on 16 vCPUs (AMD EPYC).", "HSE06+D3(BJ) single point of a cluster on its slab, with the search for lower states, in the DFT code, 3 runs (49 to 50 atoms): 1,572 to 5,217 s each on 32 vCPUs (AMD EPYC, Intel Xeon).", "r²SCAN+rVV10 single points of a cluster lifted off its slab, with the search for lower states, in the DFT code, 2 runs (2 atoms): 105 to 211 s each on 8 vCPUs (AMD EPYC 9755, Intel Xeon).", "PBEsol points that relax a cluster, with the search for lower states (first steps chosen on PET-MAD-S v1.6.0, corrected to them), in the DFT code (50 atoms): 1,443 s on 16 vCPUs (Intel Xeon).", "rev-vdW-DF2 points that relax a cluster, with the search for lower states (first steps chosen on PET-MAD-S v1.6.0, corrected to them), in the DFT code (50 atoms): 798 s on 16 vCPUs (AMD EPYC).", "r²SCAN+rVV10 scan of a sheet's lattice constant in the DFT code (3 atoms): 15 s on 8 vCPUs (AMD EPYC).", "r²SCAN+rVV10 relaxation of a clean slab (48 atoms): 223 s on 16 vCPUs (AMD EPYC).", "test of whether clusters break a slab's bonds, on the learned potential PET-MAD-S v1.6.0 (52 atoms): 81 s on 4 vCPUs (AMD EPYC).", "test of whether clusters break a slab's bonds, on the learned potential PET-OMat-S v1.0.0 (52 atoms): 69 s on 4 vCPUs (AMD EPYC).", "drawing of a cluster's random starts, 14 runs (49 to 54 atoms): 2 to 3 s each on 4 vCPUs (AMD EPYC).", "PBEsol scan of a sheet's lattice constant in the DFT code (3 atoms): 18 s on 8 vCPUs (AMD EPYC).", "PBEsol relaxation of a clean slab, 2 runs (48 atoms): 10 to 51 s each on 16 vCPUs (AMD EPYC).", "rev-vdW-DF2 scan of a sheet's lattice constant in the DFT code (3 atoms): 22 s on 8 vCPUs (AMD EPYC).", "rev-vdW-DF2 relaxation of a clean slab, 2 runs (48 atoms): 14 to 85 s each on 16 vCPUs (AMD EPYC).", "r²SCAN+rVV10 single point of a clean slab, with the search for lower states, in the DFT code (48 atoms): 201 s on 16 vCPUs (AMD EPYC).", "r²SCAN+rVV10 states of a free atom in the DFT code (1 atoms): 49 s on 8 vCPUs (AMD EPYC).", "r²SCAN+rVV10 relaxation of a bulk metal in the DFT code (1 atoms): 12 s on 8 vCPUs (AMD EPYC).", "r²SCAN+rVV10 single point of a clean slab, for its band edges, in the DFT code (48 atoms): 7 s on one H200.", "PBEsol single point of a clean slab, with the search for lower states, in the DFT code (48 atoms): 54 s on 16 vCPUs (AMD EPYC).", "PBEsol states of a free atom in the DFT code (1 atoms): 16 s on 8 vCPUs (AMD EPYC).", "PBEsol relaxation of a bulk metal in the DFT code (1 atoms): 8 s on 8 vCPUs (AMD EPYC).", "rev-vdW-DF2 single point of a clean slab, with the search for lower states, in the DFT code (48 atoms): 63 s on 16 vCPUs (AMD EPYC).", "rev-vdW-DF2 states of a free atom in the DFT code (1 atoms): 31 s on 8 vCPUs (AMD EPYC).", "rev-vdW-DF2 relaxation of a bulk metal in the DFT code (1 atoms): 11 s on 8 vCPUs (AMD EPYC).", "HSE06+D3(BJ) single point of a clean slab, with the search for lower states, in the DFT code (48 atoms): 40 s on one H200.", "HSE06+D3(BJ) states of a free atom in the DFT code (1 atoms): 51 s on 8 vCPUs (AMD EPYC).", "HSE06+D3(BJ) single point of a clean slab, for its band edges, in the DFT code (48 atoms): 12 s on one H200."]}